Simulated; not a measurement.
{"series": "Ordered monolayers: R = butyl; bare α-Al₂O₃(0001); 3.41 molecules per nm²", "what_changes": "the head", "about": "These values are gathered from the members' own records, and the series may have further members that aren't given here. A pair of members is compared in the methods that have both. The methods disagree on it if two put it in opposite orders, each by more than any stated margin, and it's otherwise too close to tell if one is within that margin. Signs are counted likewise. A percentage is null where the mean size is within the margin. Agreement between methods doesn't show that they're right.", "quantities": [{"quantity": "the energy of the equation, per molecule, in eV", "methods_and_checks": ["Plane-wave PAW DFT in VASP 6.6.1, at 0 K with no vibrations. rev-vdW-DF2 relaxed the structures, and r²SCAN+rVV10, optB88-vdW and BEEF-vdW are single points on those. These calculations missed our marks against measured monolayers, as their changes of work function are off by 69 to 87%, mostly too negative, and their energies are unchecked. A second, harder search of 55 random layers found a packing over 0.1 eV lower for 3 of them, by up to 0.3 eV (16%). It moved their changes of work function, which depend strongly on the packing, by about 0.14 eV (12%) on average, and by up to 1.6 eV."], "members": [{"member": "R–COOH → RCOO* + H*", "rev-vdW-DF2": -2.59, "r²SCAN+rVV10": -2.66, "optB88-vdW": -2.86, "BEEF-vdW": -2.45}, {"member": "R–NH₂ → RNH₂*", "rev-vdW-DF2": -2.04, "r²SCAN+rVV10": -2.17, "optB88-vdW": -2.23, "BEEF-vdW": -1.73}, {"member": "R–OH → RO* + H*", "note": "Protons moved as it relaxed. In each cell the molecules have given 1 to the face, where by the equation they give 2. The values are of the relaxed structure. ", "rev-vdW-DF2": -2.09, "r²SCAN+rVV10": -2.23, "optB88-vdW": -2.3, "BEEF-vdW": -1.86}, {"member": "R–PO(OH)₂ → RPO₃H* + H*", "note": "Protons moved as it relaxed. In each cell the molecules have given 4 to the face, where by the equation they give 2. The values are of the relaxed structure. One of the face's Al has moved by 1.0 Å under the layer, and the values include that change of the face.", "rev-vdW-DF2": -3.84, "r²SCAN+rVV10": -4.07, "optB88-vdW": -4.11, "BEEF-vdW": -3.32}, {"member": "R–SO₃H → RSO₃* + H*", "rev-vdW-DF2": -3.16, "r²SCAN+rVV10": -3.31, "optB88-vdW": -3.47, "BEEF-vdW": -3.0}], "agreement": {"margin": 0.1, "all methods": {"on_each_member's_sign": {"agree": 5, "disagree": 0}, "on_each_pair's_order": {"agree": 9, "disagree": 0, "too_close_to_tell": 1}}, "r²SCAN+rVV10 against rev-vdW-DF2": {"on_each_member's_sign": {"agree": 5, "disagree": 0}, "on_each_pair's_order": {"agree": 9, "disagree": 0, "too_close_to_tell": 1}, "mean_difference": -0.144, "mean_absolute_difference_as_percent_of_the_mean_size": 5.2, "mean_absolute_difference_in_changes_between_members_as_percent_of_their_mean_size": 7.3}, "optB88-vdW against rev-vdW-DF2": {"on_each_member's_sign": {"agree": 5, "disagree": 0}, "on_each_pair's_order": {"agree": 9, "disagree": 0, "too_close_to_tell": 1}, "mean_difference": -0.25, "mean_absolute_difference_as_percent_of_the_mean_size": 9.1, "mean_absolute_difference_in_changes_between_members_as_percent_of_their_mean_size": 6.4}, "BEEF-vdW against rev-vdW-DF2": {"on_each_member's_sign": {"agree": 5, "disagree": 0}, "on_each_pair's_order": {"agree": 9, "disagree": 0, "too_close_to_tell": 1}, "mean_difference": 0.272, "mean_absolute_difference_as_percent_of_the_mean_size": 9.9, "mean_absolute_difference_in_changes_between_members_as_percent_of_their_mean_size": 19.5}}}, {"quantity": "the change of work function, in eV", "methods_and_checks": ["Plane-wave PAW DFT in VASP 6.6.1, at 0 K with no vibrations. rev-vdW-DF2 relaxed the structures, and r²SCAN+rVV10, optB88-vdW and BEEF-vdW are single points on those. These calculations missed our marks against measured monolayers, as their changes of work function are off by 69 to 87%, mostly too negative, and their energies are unchecked. A second, harder search of 55 random layers found a packing over 0.1 eV lower for 3 of them, by up to 0.3 eV (16%). It moved their changes of work function, which depend strongly on the packing, by about 0.14 eV (12%) on average, and by up to 1.6 eV."], "members": [{"member": "R–COOH → RCOO* + H*", "rev-vdW-DF2": -0.7, "r²SCAN+rVV10": -0.67, "optB88-vdW": -0.7, "BEEF-vdW": -0.64}, {"member": "R–NH₂ → RNH₂*", "rev-vdW-DF2": -2.27, "r²SCAN+rVV10": -2.25, "optB88-vdW": -2.28, "BEEF-vdW": -2.28}, {"member": "R–OH → RO* + H*", "note": "Protons moved as it relaxed. In each cell the molecules have given 1 to the face, where by the equation they give 2. The values are of the relaxed structure. ", "rev-vdW-DF2": -0.34, "r²SCAN+rVV10": -0.26, "optB88-vdW": -0.34, "BEEF-vdW": -0.29}, {"member": "R–PO(OH)₂ → RPO₃H* + H*", "note": "Protons moved as it relaxed. In each cell the molecules have given 4 to the face, where by the equation they give 2. The values are of the relaxed structure. One of the face's Al has moved by 1.0 Å under the layer, and the values include that change of the face.", "rev-vdW-DF2": -0.54, "r²SCAN+rVV10": -0.44, "optB88-vdW": -0.53, "BEEF-vdW": -0.42}, {"member": "R–SO₃H → RSO₃* + H*", "rev-vdW-DF2": -0.03, "r²SCAN+rVV10": 0.04, "optB88-vdW": -0.03, "BEEF-vdW": 0.04}], "agreement": {"margin": 0.3, "all methods": {"on_each_member's_sign": {"agree": 3, "disagree": 0, "too_close_to_tell": 2}, "on_each_pair's_order": {"agree": 7, "disagree": 0, "too_close_to_tell": 3}}, "r²SCAN+rVV10 against rev-vdW-DF2": {"on_each_member's_sign": {"agree": 3, "disagree": 0, "too_close_to_tell": 2}, "on_each_pair's_order": {"agree": 7, "disagree": 0, "too_close_to_tell": 3}, "mean_difference": 0.06, "mean_absolute_difference_as_percent_of_the_mean_size": 7.7, "mean_absolute_difference_in_changes_between_members_as_percent_of_their_mean_size": 4.3}, "optB88-vdW against rev-vdW-DF2": {"on_each_member's_sign": {"agree": 4, "disagree": 0, "too_close_to_tell": 1}, "on_each_pair's_order": {"agree": 8, "disagree": 0, "too_close_to_tell": 2}, "mean_difference": 0.0, "mean_absolute_difference_as_percent_of_the_mean_size": 0.5, "mean_absolute_difference_in_changes_between_members_as_percent_of_their_mean_size": 0.8}, "BEEF-vdW against rev-vdW-DF2": {"on_each_member's_sign": {"agree": 3, "disagree": 0, "too_close_to_tell": 2}, "on_each_pair's_order": {"agree": 8, "disagree": 0, "too_close_to_tell": 2}, "mean_difference": 0.058, "mean_absolute_difference_as_percent_of_the_mean_size": 8.0, "mean_absolute_difference_in_changes_between_members_as_percent_of_their_mean_size": 5.8}}}]}